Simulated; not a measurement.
{"series": "Adsorption of AlMe3 on bare HfO₂, beyond DFT", "what_changes": "its form and face", "about": "These values are gathered from the members' own records, and the series may have further members that aren't given here. A pair of members is compared in the methods that have both. The methods disagree on it if two put it in opposite orders, each by more than any stated margin, and it's otherwise too close to tell if one is within that margin. Signs are counted likewise. A percentage is null where the mean size is within the margin. Agreement between methods doesn't show that they're right.", "quantities": [{"quantity": "adsorption energy, in eV", "methods_and_checks": ["Plane-wave PAW DFT, with one adsorbate in a periodic slab's cell. A learned potential proposed the poses, r²SCAN+rVV10 relaxed the best, and the other functionals took its lowest structure, which they relaxed again on metals and left as it was elsewhere, so another form may be lower in them. Each value is for the lowest structure found in which the adsorbate stays whole, counted from the clean slab and the free adsorbate, and is negative for binding. A member that reacted in every start, or in effect in its lowest structure, is missing. Reactions weren't searched for and no barrier was calculated, so a member with no remark on a lower product may be only metastable too. Members can also differ in their cell, as each one's coverage shows, and unlike surfaces in their slab's thickness and in how fully they're ended. The methods beyond DFT are single points on r²SCAN+rVV10's structures. The RPA takes the whole slab and PBEsol's orbitals, and rSE adds renormalised single excitations. A CCSD(T)-corrected value is RPA+rSE's on the slab, or failing that r²SCAN+rVV10's, plus CCSD(T)'s difference from it on a capped cluster."], "members": [{"member": "bare monoclinic HfO₂(-111)", "note": "0.8 per nm²; Al bonded to the surface's O at 1.79 Å; counted from the monomer, though its vapour can be largely dimers; in r²SCAN+rVV10 its class is unchecked against measurements; in RPA+rSE its class is unchecked against measurements", "RPA+rSE": -2.26, "RPA": -2.1, "r²SCAN+rVV10": -2.38, "rev-vdW-DF2": -1.98, "RPBE-D3": -1.87, "HSE06-D3": -2.49, "ωB97M-V": -2.42}, {"member": "bare monoclinic HfO₂(001)", "note": "0.9 per nm²; C bonded to the surface's Hf at 2.43 Å; counted from a metastable form of the clean slab; counted from the monomer, though its vapour can be largely dimers; the search also met a lower product of a reaction, at -3.77 eV in r²SCAN+rVV10; in r²SCAN+rVV10 its class is unchecked against measurements; in RPA+rSE its class is unchecked against measurements", "RPA+rSE": -2.28, "RPA": -2.12, "r²SCAN+rVV10": -2.42, "rev-vdW-DF2": -1.98, "RPBE-D3": -1.86, "HSE06-D3": -2.51, "ωB97M-V": -2.43}], "agreement": {"margin": 0.05, "all methods": {"on_each_member's_sign": {"agree": 2, "disagree": 0}, "on_each_pair's_order": {"agree": 0, "disagree": 0, "too_close_to_tell": 1}}, "RPA against RPA+rSE": {"on_each_member's_sign": {"agree": 2, "disagree": 0}, "on_each_pair's_order": {"agree": 0, "disagree": 0, "too_close_to_tell": 1}, "mean_difference": 0.16, "mean_absolute_difference_as_percent_of_the_mean_size": 7.0, "mean_absolute_difference_in_changes_between_members_as_percent_of_their_mean_size": null}, "r²SCAN+rVV10 against RPA+rSE": {"on_each_member's_sign": {"agree": 2, "disagree": 0}, "on_each_pair's_order": {"agree": 0, "disagree": 0, "too_close_to_tell": 1}, "mean_difference": -0.13, "mean_absolute_difference_as_percent_of_the_mean_size": 5.7, "mean_absolute_difference_in_changes_between_members_as_percent_of_their_mean_size": null}, "rev-vdW-DF2 against RPA+rSE": {"on_each_member's_sign": {"agree": 2, "disagree": 0}, "on_each_pair's_order": {"agree": 0, "disagree": 0, "too_close_to_tell": 1}, "mean_difference": 0.29, "mean_absolute_difference_as_percent_of_the_mean_size": 12.8, "mean_absolute_difference_in_changes_between_members_as_percent_of_their_mean_size": null}, "RPBE-D3 against RPA+rSE": {"on_each_member's_sign": {"agree": 2, "disagree": 0}, "on_each_pair's_order": {"agree": 0, "disagree": 0, "too_close_to_tell": 1}, "mean_difference": 0.405, "mean_absolute_difference_as_percent_of_the_mean_size": 17.8, "mean_absolute_difference_in_changes_between_members_as_percent_of_their_mean_size": null}, "HSE06-D3 against RPA+rSE": {"on_each_member's_sign": {"agree": 2, "disagree": 0}, "on_each_pair's_order": {"agree": 0, "disagree": 0, "too_close_to_tell": 1}, "mean_difference": -0.23, "mean_absolute_difference_as_percent_of_the_mean_size": 10.1, "mean_absolute_difference_in_changes_between_members_as_percent_of_their_mean_size": null}, "ωB97M-V against RPA+rSE": {"on_each_member's_sign": {"agree": 2, "disagree": 0}, "on_each_pair's_order": {"agree": 0, "disagree": 0, "too_close_to_tell": 1}, "mean_difference": -0.155, "mean_absolute_difference_as_percent_of_the_mean_size": 6.8, "mean_absolute_difference_in_changes_between_members_as_percent_of_their_mean_size": null}}}]}